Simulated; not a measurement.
{"formula": "Ba3Bi2S7", "space_group": "C2/m", "property": "Bader charges", "method": {"name": "r²SCAN+rVV10, with Bader's analysis of the density", "program": "our DFT code", "known_error": "In our tests on over 100 crystals, our DFT code's and VASP's mean charges of an element differed by 0.01 e in the median, and by about 0.3 e at most, in perchlorates, where our DFT code's match a calculation with all the electrons."}, "notes": ["Sites are numbered by element in the order of the structure's list, and are given only where an element's atoms differ by 0.05 e or more.", "A Bader charge is not an oxidation state: in a salt it's usually smaller, and in an alloy it also counts how the atoms share the space.", "Our own script averages the atoms' charges, and gives any maximum of the density on a bond between two like atoms of a non-metal or metalloid to those atoms.", "The values leave out spin–orbit coupling."], "caution": "The crystal's structure or ground state is in some doubt; see the notes after the results.", "structure": {"cell": {"a": 13.105, "b": 12.35, "c": 9.249, "beta": 112.06}, "sites": [["Ba", "4i", 0.0623, 0, 0.2373], ["Ba", "8j", 0.1788, 0.2441, 0.7026], ["Bi", "4g", 0, 0.2833, 0], ["Bi", "4i", 0.4362, 0, 0.6674], ["S", "4i", 0.1245, 0, 0.6086], ["S", "4i", 0.279, 0, 0.7893], ["S", "4i", 0.3324, 0, 0.379], ["S", "8j", 0.0771, 0.2709, 0.3312], ["S", "8j", 0.1409, 0.1445, 0.0032]], "relaxed_in": "r²SCAN+rVV10", "starting_structure": "a guess, made by putting other elements into another crystal's structure, and relaxing or resizing it with learned potentials"}, "values": {"mean_charges_e": {"Ba": 1.5, "Bi": 1.16, "S": -0.97}, "charges_of_unlike_sites_e": {"Bi1": 1.11, "Bi2": 1.21, "S1": -0.69, "S2": -0.56, "S3": -1.04, "S4": -1.2, "S5": -1.06}, "mean_basin_volumes_Å3": {"Ba": 26.2, "Bi": 27.7, "S": 30.3}}, "ground_state": {"method": "r²SCAN+rVV10", "program": "our DFT code", "energy_above_hull_meV_per_atom": 0, "magnetic_order": "none"}, "notes_on_the_results": {"notes": ["The remaining notes are on the crystal's structure and ground state.", "The crystal's relaxation began in space group C2/c with 48 atoms in the primitive cell, and ended within 0.03 Å of the higher symmetry of space group C2/m.", "Spin–orbit coupling narrows the gap in r²SCAN+rVV10 little, if at all. In our tests on such compounds of Pb, Bi or Po, that gap was typically 20 to 30% narrower than HSE06's, which may itself be too wide."]}, "run_times": {"this_property": ["Our DFT code, r²SCAN+rVV10 single point with Bader charges (24 atoms, 60 k-points): 23 s on 16 vCPUs (AMD EPYC)."]}}